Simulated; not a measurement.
{"material": "R3m BaTiO₃(11-20) on I4mm BaSrTi₂O₆(100) [perovskite (110)]", "family": "junctions of semiconductors and insulators", "design": {"substrate": "BaSrTi2O6", "film": "BaTiO3 R3m", "fit": 1}, "method": "One abrupt interface between two stoichiometric slabs in vacuum, at 0 K, with the film strained to the substrate. The bulk runs that line the slabs up are on that build too, but HSE06's edges are from an earlier one, and keep the places that they have there against the middle of r²SCAN+rVV10's gap. Indices are on the axes of each space group's standard setting. Each crystal was relaxed beforehand in r²SCAN+rVV10 in VASP. The learned potential PET-MAD ranked its faces and endings, and with D3 chose the arrangement, and but for magnetic metals and some other magnets set the film's thinning and inner displacements and each slab's far face, which DFT at first holds as they are. On earlier builds of our DFT code (PAW, 480 eV, dipole correction), r²SCAN+rVV10 first relaxed up to 6 Å on each side of the interface, and the same atoms of each slab alone, for up to three pairs of endings. The reported pair is the one that then had the highest work of separation less the cost of its two cuts, which is the potential's less what the bare slabs gain in DFT. Our DFT code's own optimiser moved every atom of the film, in the joined cell and alone, and the substrate's outer layers in the joined cell. The bare substrate stayed as it was. Band edges are those of the unstrained bulk crystals in HSE06, plus any spin–orbit shift, lined up by the atoms' potentials in each slab's middle, and followed to the interface along any field there. The spin–orbit shifts of BaSrTi₂O₆ and BaTiO₃ are from r²SCAN in VASP.", "check_against_measurements": {"summary": "The valence offsets were compared with published measurements on 103 pairs, whatever face was measured, and the conduction offsets on 40, many of them derived from measured gaps. They were 0.91 and 0.93 eV off (root mean square). Half of the valence offsets were within 0.38 eV, but 19 missed by over 1 eV, and the worst by 3.9 eV. Sorted afterwards, those with a face that is said to be made neutral by a partly filled plane, or with a warning of a field, did no better than predicting no change, and those with a gap of over 6 eV were about 1.2 eV off. The work and the dipole are unchecked. About a fifth of the library was added after this comparison: most of its magnets, ordered alloys and semimetals, every crystal of over 24 atoms, and those with Pr, Nd or a noble gas.", "properties": {"valence offset": {"bar": "missed, with a mean error in a change of 0.92 eV, against a bar of 0.35 and 1.76 for predicting no change", "least_change_taken_as_resolved": "0.95 eV"}, "conduction offset": {"bar": "missed, with a mean error in a change of 0.70 eV, against a bar of 0.35 and 1.42 for predicting no change", "least_change_taken_as_resolved": "0.95 eV"}}}, "known_limit": "Our DFT code often warns that a k-mesh, which is shifted off Γ, lacks the crystal's symmetry. For 107 bulk crystals with that warning, the HSE06 gaps were within 0.1 eV of VASP's. Its effect on the slabs is untested.", "warnings": ["BaSrTi₂O₆ is a small ordered cell, which stands for a crystal whose mixed atoms are usually disordered. Its gap and band edges may differ from a random one's by a few tenths of an eV.", "Nothing tests how far the two crystals would react in time, or whether this interface could be grown. Other faces, endings or oxygen contents can give very different values."], "caution": "Some of these results are doubtful; see the notes after them.", "substrate": {"formula": "BaSrTi2O6", "space_group": "I4mm", "lattice_lengths_A": [5.577, 5.577, 7.928], "face": "(100)", "cells_in_the_ending": 1, "outer_planes_before_relaxing": "O₂, BaSrTi₂O₂ at 1.4 Å, O₄ at 2.8 Å (the cut goes through a plane of O₄, and leaves it partly filled, with O₂)", "on_the_relaxed_bare_face": "each element's outermost atom lies at a depth of 0.0 Å for O, 0.9 Å for Ba, 1.1 Å for Sr and 1.2 Å for Ti", "hse06_gap_eV": 3.31, "r2scan_rvv10_gap_without_spin_orbit_coupling_eV": 2.23, "spin_orbit_coupling_included": true, "bare_ionisation_energy_eV": 6.99, "bare_electron_affinity_eV": 3.69}, "film": {"formula": "BaTiO3", "space_group": "R3m", "lattice_lengths_A": [5.654, 5.654, 6.944], "face": "(11-20)", "cells_in_the_ending": 1, "outer_planes_before_relaxing": "O, BaTiO at 1.4 Å, O₂ at 2.8 Å (the cut goes through a plane of O₂, and leaves it partly filled, with O)", "on_the_relaxed_bare_face": "each element's outermost atom lies at a depth of 0.0 Å for O, 1.0 Å for Ba and 1.3 Å for Ti", "note": "The lattice lengths are the unstrained crystal's, and the bare levels the strained film's.", "hse06_gap_eV": 3.67, "r2scan_rvv10_gap_without_spin_orbit_coupling_eV": 2.59, "spin_orbit_coupling_included": true, "bare_ionisation_energy_eV": 7.08, "bare_electron_affinity_eV": 3.41}, "fit": "2 cells of BaTiO₃(11-20) on 1 of BaSrTi₂O₆(100), with [1-102] along [010], in 44.2 Å² and 140 atoms; the film is strained by −0.9% and −1.6% in the plane, and started at +0.8% along its normal", "values": {"valence_offset_eV": -0.13, "conduction_offset_eV": 0.23, "work_of_separation_J_per_m2": 2.88, "shortest_distance_across_A": 1.92, "interface_dipole_eV": -0.05, "alignment": "between types I and II, as the two valence edges are nearly level"}, "standard_errors": {}, "definitions": {"valence_offset_eV": "The film's valence edge less the substrate's.", "conduction_offset_eV": "The film's conduction edge less the substrate's.", "work_of_separation_J_per_m2": "The energy to part the interface into two relaxed slabs, with the film still strained.", "shortest_distance_across_A": "The shortest distance between an atom of the substrate and one of the film.", "interface_dipole_eV": "How far joining raises the film's levels against the substrate's, from where a common vacuum level puts them."}, "search": ["the learned potential PET-MAD, with D3's dispersion, relaxed 32 placings, and has a work of separation of 2.98 J/m² for this one", "BaSrTi₂O₆ ends, before relaxing and in one cell of its face, in O₂, BaSrTi₂O₂ at 1.4 Å, O₄ at 2.8 Å (the cut goes through a plane of O₄, and leaves it partly filled, with O₂)", "BaTiO₃ ends, before relaxing and in one cell of its face, in O, BaTiO at 1.4 Å, O₂ at 2.8 Å (the cut goes through a plane of O₂, and leaves it partly filled, with O)", "BaSrTi₂O₆'s indices are on its ordered cell's axes, and its (100) is the (110) face of its parent perovskite"], "other_endings": [], "bonding": "shortest distance across 1.92 Å (Ti–O, the film's atom first); contacts within 1.17 times their covalent radii and 0.7 Å of both atoms' shortest: Ti–O 4.5 per nm² at 1.92–2.03 Å, O–Ti 4.5 per nm² at 1.93–2.04 Å, O–Sr 4.5 per nm² at 2.73–2.77 Å, O–Ba 2.3 per nm² at 2.80 Å, Ba–O 4.5 per nm² at 2.82–2.85 Å", "structure": {"cell_A": [[5.577, 0.0, 0.0], [0.0, 7.928, 0.0], [0.0, 0.0, 53.76]], "symbols": "O O Ba Sr Ti Ti O O O O O O Ba Sr Ti Ti O O O O O O Ba Sr Ti Ti O O O O O O Ba Sr Ti Ti O O O O O O Ba Sr Ti Ti O O O O O O Ba Sr Ti Ti O O O O O O Ba Sr Ti Ti O O O O O Ba Ti O O O Ba Ti O O O Ba Ti O O O Ba Ti O O O Ba Ti O O O Ba Ti O O O Ba Ti O O O Ba Ti O O O Ba Ti O O O Ba Ti O O O Ba Ti O O O Ba Ti O O O Ba Ti O O O Ba Ti O O", "substrate_atoms": 70, "positions_from_the_learned_potential_A": [[1.21, 2.05, 7.42], [4.34, 5.78, 7.42], [5.57, 7.88, 8.35], [5.55, 3.92, 8.59], [3.04, 5.9, 8.59], [2.51, 1.96, 8.58], [2.77, 7.87, 8.47], [2.8, 3.89, 8.58], [4.06, 5.95, 10.08], [1.21, 5.86, 9.78], [1.5, 1.87, 10.07], [4.34, 1.91, 9.8], [2.77, 3.93, 11.35], [2.8, 7.92, 11.34], [5.52, 1.98, 11.31], [0.05, 5.98, 11.3], [5.57, 3.87, 11.3], [0.02, 7.84, 11.32], [1.4, 1.91, 12.71], [4.18, 1.91, 12.71], [4.19, 5.87, 12.72], [1.39, 5.87, 12.72], [0.0, 7.89, 14.11], [0.0, 3.95, 14.11], [2.79, 5.95, 14.11], [2.79, 1.98, 14.11], [2.79, 7.84, 14.11], [2.79, 3.88, 14.11], [4.19, 5.87, 15.5], [1.39, 5.87, 15.5], [1.4, 1.91, 15.51], [4.18, 1.91, 15.51], [2.79, 3.93, 16.9], [2.79, 7.92, 16.9], [0.0, 1.98, 16.9], [0.0, 5.95, 16.9], [0.0, 3.88, 16.9], [0.0, 7.84, 16.9], [1.4, 1.91, 18.29], [4.18, 1.91, 18.29], [4.19, 5.87, 18.29], [1.39, 5.87, 18.29], [0.0, 7.89, 19.69], [0.0, 3.95, 19.69], [2.79, 5.95, 19.69], [2.79, 1.98, 19.69], [2.79, 7.84, 19.69], [2.79, 3.88, 19.69], [4.2, 5.87, 21.09], [1.41, 5.87, 21.09], [1.42, 1.9, 21.1], [4.2, 1.91, 21.09], [2.79, 3.93, 22.46], [2.78, 7.92, 22.47], [5.56, 1.99, 22.46], [5.56, 5.95, 22.46], [0.02, 3.87, 22.47], [0.02, 7.83, 22.49], [1.43, 1.92, 23.88], [4.21, 1.91, 23.87], [4.22, 5.86, 23.88], [1.42, 5.86, 23.89], [0.0, 7.88, 25.26], [5.57, 3.93, 25.27], [2.76, 5.93, 25.23], [2.76, 1.99, 25.23], [2.82, 7.84, 25.24], [2.83, 3.88, 25.26], [1.43, 5.86, 26.66], [4.25, 1.95, 26.68], [4.26, 1.94, 46.34], [2.87, 3.92, 45.28], [5.45, 1.93, 45.07], [0.23, 3.93, 45.17], [4.33, 1.95, 43.67], [1.61, 1.95, 43.8], [0.06, 3.9, 42.27], [2.79, 1.87, 42.31], [2.89, 3.95, 42.33], [1.51, 1.95, 40.91], [4.27, 1.95, 40.91], [2.85, 3.89, 39.44], [0.03, 1.85, 39.4], [0.07, 3.95, 39.48], [4.29, 1.95, 38.06], [1.49, 1.95, 38.06], [0.06, 3.89, 36.59], [2.82, 1.85, 36.55], [2.86, 3.95, 36.63], [1.51, 1.95, 35.21], [4.27, 1.95, 35.21], [2.85, 3.89, 33.74], [0.03, 1.85, 33.7], [0.07, 3.95, 33.78], [4.28, 1.94, 32.36], [1.47, 1.94, 32.34], [0.04, 3.88, 30.9], [2.79, 1.86, 30.88], [2.86, 3.94, 30.92], [1.48, 1.94, 29.53], [4.25, 1.94, 29.5], [2.8, 3.89, 28.07], [5.55, 1.88, 28.04], [0.05, 3.93, 28.07], [1.43, 1.95, 26.66], [4.26, 5.91, 46.34], [2.87, 7.88, 45.28], [5.45, 5.9, 45.07], [0.23, 7.9, 45.17], [4.33, 5.91, 43.67], [1.61, 5.92, 43.8], [0.06, 7.86, 42.27], [2.79, 5.83, 42.31], [2.89, 7.92, 42.33], [1.51, 5.92, 40.91], [4.27, 5.92, 40.91], [2.85, 7.85, 39.44], [0.03, 5.82, 39.4], [0.07, 7.92, 39.48], [4.29, 5.92, 38.06], [1.49, 5.92, 38.06], [0.06, 7.85, 36.59], [2.82, 5.82, 36.55], [2.86, 7.92, 36.63], [1.51, 5.92, 35.21], [4.27, 5.92, 35.21], [2.85, 7.85, 33.74], [0.03, 5.82, 33.7], [0.07, 7.92, 33.78], [4.28, 5.9, 32.36], [1.47, 5.91, 32.34], [0.04, 7.84, 30.9], [2.79, 5.82, 30.87], [2.86, 7.91, 30.92], [1.47, 5.9, 29.53], [4.25, 5.9, 29.49], [2.8, 7.85, 28.07], [5.56, 5.82, 28.03], [0.05, 7.9, 28.08], [4.25, 5.86, 26.68]], "relaxed_positions_A": [[1.21, 2.05, 7.42], [4.34, 5.78, 7.42], [5.57, 7.88, 8.35], [5.55, 3.92, 8.59], [3.04, 5.9, 8.59], [2.51, 1.96, 8.58], [2.77, 7.87, 8.47], [2.8, 3.89, 8.58], [4.06, 5.95, 10.08], [1.21, 5.86, 9.78], [1.5, 1.87, 10.07], [4.34, 1.91, 9.8], [2.77, 3.93, 11.35], [2.8, 7.92, 11.34], [5.52, 1.98, 11.31], [0.05, 5.98, 11.3], [5.57, 3.87, 11.3], [0.02, 7.84, 11.32], [1.4, 1.91, 12.71], [4.18, 1.91, 12.71], [4.19, 5.87, 12.72], [1.39, 5.87, 12.72], [0.0, 7.89, 14.11], [0.0, 3.95, 14.11], [2.79, 5.95, 14.11], [2.79, 1.98, 14.11], [2.79, 7.84, 14.11], [2.79, 3.88, 14.11], [4.19, 5.87, 15.5], [1.39, 5.87, 15.5], [1.4, 1.91, 15.51], [4.18, 1.91, 15.51], [2.79, 3.93, 16.9], [2.79, 7.92, 16.9], [0.0, 1.98, 16.9], [0.0, 5.95, 16.9], [0.0, 3.88, 16.9], [0.0, 7.84, 16.9], [1.4, 1.91, 18.29], [4.18, 1.91, 18.29], [4.19, 5.87, 18.29], [1.39, 5.87, 18.29], [0.0, 7.89, 19.69], [0.0, 3.95, 19.69], [2.79, 5.95, 19.69], [2.79, 1.98, 19.69], [2.79, 7.84, 19.69], [2.79, 3.88, 19.69], [4.2, 5.87, 21.07], [1.4, 5.87, 21.08], [1.41, 1.9, 21.08], [4.19, 1.91, 21.08], [2.78, 3.93, 22.47], [2.78, 7.92, 22.47], [5.56, 2.0, 22.47], [5.56, 5.96, 22.47], [0.01, 3.87, 22.46], [0.01, 7.84, 22.48], [1.41, 1.91, 23.86], [4.2, 1.91, 23.86], [4.2, 5.86, 23.87], [1.4, 5.87, 23.87], [-0.01, 7.89, 25.26], [5.55, 3.93, 25.27], [2.75, 5.94, 25.24], [2.75, 2.0, 25.25], [2.79, 7.84, 25.22], [2.8, 3.88, 25.25], [1.4, 5.86, 26.64], [4.21, 1.95, 26.66], [4.13, 1.93, 46.29], [2.77, 3.9, 45.24], [5.34, 1.92, 45.04], [0.12, 3.91, 45.12], [4.23, 1.93, 43.62], [1.5, 1.93, 43.75], [-0.03, 3.89, 42.25], [2.67, 1.87, 42.29], [2.8, 3.93, 42.29], [1.4, 1.93, 40.9], [4.2, 1.93, 40.81], [2.74, 3.89, 39.43], [-0.11, 1.88, 39.42], [0.01, 3.93, 39.42], [4.2, 1.94, 38.02], [1.42, 1.94, 37.99], [-0.04, 3.89, 36.58], [2.69, 1.87, 36.58], [2.79, 3.94, 36.59], [1.41, 1.94, 35.18], [4.21, 1.94, 35.14], [2.75, 3.89, 33.74], [-0.09, 1.87, 33.74], [0.0, 3.94, 33.74], [4.2, 1.94, 32.34], [1.42, 1.94, 32.31], [-0.03, 3.89, 30.9], [2.71, 1.87, 30.91], [2.8, 3.94, 30.91], [1.42, 1.94, 29.5], [4.21, 1.94, 29.47], [2.76, 3.9, 28.07], [5.52, 1.88, 28.07], [0.01, 3.93, 28.04], [1.41, 1.95, 26.64], [4.13, 5.89, 46.29], [2.77, 7.87, 45.24], [5.34, 5.88, 45.04], [0.12, 7.88, 45.12], [4.23, 5.9, 43.62], [1.51, 5.9, 43.76], [-0.03, 7.85, 42.25], [2.67, 5.83, 42.29], [2.8, 7.9, 42.29], [1.4, 5.9, 40.9], [4.2, 5.9, 40.81], [2.74, 7.85, 39.43], [-0.11, 5.84, 39.42], [0.01, 7.9, 39.42], [4.2, 5.9, 38.02], [1.42, 5.9, 37.99], [-0.04, 7.85, 36.58], [2.69, 5.83, 36.58], [2.79, 7.9, 36.58], [1.41, 5.9, 35.18], [4.21, 5.9, 35.14], [2.75, 7.85, 33.74], [-0.09, 5.83, 33.74], [0.0, 7.91, 33.74], [4.21, 5.9, 32.34], [1.42, 5.9, 32.31], [-0.03, 7.85, 30.9], [2.71, 5.83, 30.9], [2.8, 7.91, 30.9], [1.42, 5.9, 29.5], [4.21, 5.9, 29.47], [2.76, 7.86, 28.07], [5.52, 5.83, 28.06], [0.01, 7.9, 28.06], [4.21, 5.86, 26.66]], "largest_force_eV_per_A": 0.032}, "notes_on_the_results": {"warnings": ["BaSrTi₂O₆'s bare levels, and so the dipole, are those of its partly filled plane, and may be far from a real surface's. So may the line-up, where the crystals hardly bond.", "BaTiO₃'s bare levels, and so the dipole, are those of its partly filled plane, and may be far from a real surface's. So may the line-up, where the crystals hardly bond.", "The joined cell has rearranged, moving an atom of O in BaTiO₃ by 2.8 Å, and another search could end elsewhere.", "Alone, the slab of BaTiO₃ has rearranged, moving an atom of O by 2.8 Å, much as in the joined cell. Its bare levels are that slab's, and the work is measured against it.", "The film is thin, and has vacuum above it, so one under an electrode could keep more polarisation. Where the cell is wide enough, it may have lost its field by splitting into columns that are polarised in opposite directions, in a pattern that depends on the cell and can differ between the joined cell and the film alone. The comparison with measurements had nearly rigid films, and doesn't test a freed one."]}, "run_times": ["structure search with the learned potential PET-MAD and D3 (140 atoms): 563 s on 16 vCPUs (AMD EPYC).", "r²SCAN+rVV10 potentials and edges of a bulk crystal in our DFT code, 2 runs (5 to 10 atoms): 8 to 10 s each on 16 vCPUs (AMD EPYC, Intel Xeon).", "HSE06 band edges of a bulk crystal in our DFT code, 2 runs (5 to 10 atoms): 6 to 11 s each on 16 vCPUs (AMD EPYC).", "r²SCAN+rVV10 relaxation of a slab in our DFT code, 3 runs (70 to 140 atoms): 77 to 381 s each on 16 vCPUs (AMD EPYC).", "r²SCAN+rVV10 single point of a slab in our DFT code, 3 runs (70 to 140 atoms): 49 to 260 s each on 16 vCPUs (AMD EPYC).", "r²SCAN+rVV10 single point of a slab in our DFT code, 2 runs (140 atoms): 344 to 377 s each on 16 vCPUs (Intel Xeon).", "r²SCAN+rVV10 single point of a slab in our DFT code, 3 runs (70 atoms): 77 to 188 s each on 8 vCPUs (AMD EPYC, Intel Xeon).", "potentials and band edges of a bulk crystal in our DFT code, in r²SCAN+rVV10, 2 runs (5 to 10 atoms): 4 to 9 s each on 16 vCPUs (AMD EPYC).", "r²SCAN+rVV10 relaxation of a slab in our DFT code, by its own optimiser, 2 runs (70 to 140 atoms): 60 to 128 s each on 32 vCPUs (AMD EPYC, Intel Xeon).", "HSE06 band edges of BaSrTi₂O₆, at listed points and over the zone, in our DFT code (10 atoms): 16 s on 16 vCPUs (AMD EPYC).", "HSE06 band edges of BaTiO₃, at listed points and over the zone, in our DFT code (5 atoms): 9 s on 16 vCPUs (AMD EPYC)."]}